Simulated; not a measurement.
{"material": "P2₁/c ZrO₂(110) on P2₁2₁2₁ BaSiO₃(001)", "family": "junctions of semiconductors and insulators", "design": {"substrate": "BaSiO3", "film": "ZrO2", "fit": 1}, "method": "One abrupt interface between two stoichiometric slabs in vacuum, at 0 K, with the film strained to the substrate. Indices are on the axes of each space group's standard setting. Each crystal was relaxed beforehand in r²SCAN+rVV10 in VASP. The learned potential PET-MAD ranked its faces and endings, and with D3 chose the arrangement, and but for magnetic metals and some other magnets set the film's thinning and inner displacements and each slab's far face, which DFT holds as they are. r²SCAN+rVV10 in our DFT code (PAW, 480 eV, dipole correction) relaxed up to 6 Å on each side of the interface, and the same atoms of each slab alone, for up to three pairs of endings. The values are those of the pair with the highest work of separation less the cost of its two cuts, which is the potential's less what the bare slabs gain in DFT. Band edges are those of the unstrained bulk crystals in HSE06, plus any spin–orbit shift from r²SCAN in VASP, lined up by the atoms' potentials in each slab's middle, and followed to the interface along any field there.", "check_against_measurements": {"summary": "The valence offsets were compared with published measurements on 103 pairs, whatever face was measured, and the conduction offsets on 40, many of them derived from measured gaps. They were 0.91 and 0.93 eV off (root mean square). Half of the valence offsets were within 0.38 eV, but 19 missed by over 1 eV, and the worst by 3.9 eV. Sorted afterwards, those with a face that is said to be made neutral by a partly filled plane, or with a warning of a field, did no better than predicting no change, and those with a gap of over 6 eV were about 1.2 eV off. The work and the dipole are unchecked. About a fifth of the library was added after this comparison: most of its magnets, ordered alloys and semimetals, every crystal of over 24 atoms, and those with Pr, Nd or a noble gas.", "properties": {"valence offset": {"bar": "missed, with a mean error in a change of 0.92 eV, against a bar of 0.35 and 1.76 for predicting no change", "least_change_taken_as_resolved": "0.95 eV"}, "conduction offset": {"bar": "missed, with a mean error in a change of 0.70 eV, against a bar of 0.35 and 1.42 for predicting no change", "least_change_taken_as_resolved": "0.95 eV"}}}, "warnings": ["Nothing tests how far the two crystals would react in time, or whether this interface could be grown. Other faces, endings or oxygen contents can give very different values."], "caution": "Some of these results are doubtful; see the notes after them.", "substrate": {"formula": "BaSiO3", "space_group": "P2_12_12_1", "lattice_lengths_A": [4.569, 5.577, 12.419], "face": "(001)", "cells_in_the_ending": 1, "outer_planes_before_relaxing": "O, Ba at 0.3 Å, SiO at 1.0 Å, O at 1.5 Å", "on_the_relaxed_bare_face": "each element's outermost atom lies at a depth of 0.0 Å for O, 0.3 Å for Ba and 1.1 Å for Si", "hse06_gap_eV": 6.46, "r2scan_rvv10_gap_without_spin_orbit_coupling_eV": 5.34, "spin_orbit_coupling_included": true, "bare_ionisation_energy_eV": 6.37, "bare_electron_affinity_eV": -0.09}, "film": {"formula": "ZrO2", "space_group": "P2_1/c", "lattice_lengths_A": [5.141, 5.22, 5.318], "face": "(110)", "cells_in_the_ending": 1, "outer_planes_before_relaxing": "ZrO₃, Zr at 0.5 Å, O at 0.8 Å, O at 1.5 Å", "on_the_relaxed_bare_face": "each element's outermost atom lies at a depth of 0.0 Å for O and 0.4 Å for Zr", "note": "The lattice lengths are the unstrained crystal's, and the bare levels the strained film's.", "hse06_gap_eV": 5.2, "r2scan_rvv10_gap_without_spin_orbit_coupling_eV": 4.13, "spin_orbit_coupling_included": true, "bare_ionisation_energy_eV": 6.97, "bare_electron_affinity_eV": 1.77}, "fit": "2 cells of ZrO₂(110) on 3 of BaSiO₃(001), with [1-10] along [110], in 76.4 Å² and 210 atoms; the film is strained by +1.1% and −2.3% in the plane and +0.8% along its normal", "values": {"valence_offset_eV": 1.18, "conduction_offset_eV": -0.08, "work_of_separation_J_per_m2": 1.25, "shortest_distance_across_A": 2.2, "interface_dipole_eV": 1.78, "alignment": "between types I and II, as the two conduction edges are nearly level"}, "standard_errors": {}, "definitions": {"valence_offset_eV": "The film's valence edge less the substrate's.", "conduction_offset_eV": "The film's conduction edge less the substrate's.", "work_of_separation_J_per_m2": "The energy to part the interface into two relaxed slabs, with the film still strained.", "shortest_distance_across_A": "The shortest distance between an atom of the substrate and one of the film.", "interface_dipole_eV": "How far joining raises the film's levels against the substrate's, from where a common vacuum level puts them."}, "search": ["the learned potential PET-MAD, with D3's dispersion, relaxed 32 placings, and has a work of separation of 1.32 J/m² for this one", "BaSiO₃ ends, before relaxing and in one cell of its face, in O, Ba at 0.3 Å, SiO at 1.0 Å, O at 1.5 Å", "ZrO₂ ends, before relaxing and in one cell of its face, in ZrO₃, Zr at 0.5 Å, O at 0.8 Å, O at 1.5 Å"], "other_endings": [], "bonding": "shortest distance across 2.20 Å (Zr–O, the film's atom first); contacts within 1.17 times their covalent radii and 0.7 Å of both atoms' shortest: Zr–O 5.2 per nm² at 2.20–2.34 Å, O–Ba 9.2 per nm² at 2.50–2.98 Å", "structure": {"cell_A": [[4.569, 5.577, 0.0], [-9.139, 5.577, 0.0], [0.0, 0.0, 50.4]], "symbols": "O Ba O Si O O Si O Ba O O Ba O Si O O Si O Ba O O Ba O Si O O Si O Ba O O Ba O Si O O Si O Ba O O Ba O Si O O Si O Ba O O Ba O Si O O Si O Ba O O Ba O Si O O Si O Ba O O Ba O Si O O Si O Ba O O Ba O Si O O Si O Ba O O O O Zr Zr O O Zr Zr O O O O O O Zr Zr O O Zr Zr O O O O O O Zr Zr O O Zr Zr O O O O O O Zr Zr O O Zr Zr O O O O O O Zr Zr O O Zr Zr O O O O O O Zr Zr O O Zr Zr O O O O O O Zr Zr O O Zr Zr O O O O O O Zr Zr O O Zr Zr O O O O O O Zr Zr O O Zr Zr O O O O O O Zr Zr O O Zr Zr O O O", "substrate_atoms": 90, "positions_from_the_learned_potential_A": [[-1.1, 7.85, 7.58], [-3.31, 9.37, 7.87], [-5.67, 5.15, 8.37], [-0.8, 6.7, 8.64], [-3.73, 6.75, 9.02], [-1.44, 7.09, 10.15], [-3.07, 7.23, 10.47], [-3.36, 8.8, 10.66], [-5.59, 4.53, 11.32], [-3.41, 6.24, 11.67], [-1.16, 9.01, 13.71], [-3.52, 7.33, 14.03], [-1.17, 6.02, 14.62], [-6.04, 4.47, 14.88], [-3.09, 9.93, 15.25], [-5.38, 4.01, 16.34], [-3.76, 9.47, 16.71], [-3.46, 7.92, 16.97], [-1.23, 6.61, 17.56], [-8.01, 4.94, 17.88], [-1.23, 8.06, 19.71], [-3.3, 9.53, 20.22], [-5.76, 5.56, 20.01], [-1.04, 7.0, 20.89], [-4.1, 5.85, 22.0], [-2.05, 7.4, 22.12], [-3.17, 6.67, 23.11], [-3.94, 7.88, 23.75], [-1.73, 9.39, 24.3], [-2.45, 5.63, 24.13], [-5.67, 7.85, 7.58], [1.26, 3.79, 7.87], [3.47, 5.15, 8.37], [-5.37, 6.7, 8.64], [0.84, 1.17, 9.02], [-6.01, 7.09, 10.15], [-7.64, 7.23, 10.47], [1.21, 3.23, 10.66], [3.54, 4.53, 11.32], [-7.98, 6.24, 11.67], [-5.73, 9.01, 13.71], [1.05, 1.76, 14.03], [-5.74, 6.02, 14.62], [3.1, 4.47, 14.88], [1.48, 4.36, 15.25], [-5.38, 9.58, 16.34], [0.81, 3.89, 16.71], [1.11, 2.34, 16.97], [-5.8, 6.61, 17.56], [1.13, 4.94, 17.88], [-5.56, 8.02, 21.04], [1.12, 4.09, 20.33], [3.58, 5.44, 20.84], [-5.51, 6.45, 21.31], [0.51, 1.81, 22.06], [-6.59, 5.93, 22.49], [-7.75, 6.73, 23.32], [1.86, 2.42, 24.18], [-5.7, 9.69, 23.26], [-8.51, 5.63, 24.18], [-1.1, 2.27, 7.58], [-3.31, 3.79, 7.87], [-1.1, 5.15, 8.37], [-0.8, 1.13, 8.64], [0.84, 6.75, 9.02], [-1.44, 1.52, 10.15], [1.5, 7.23, 10.47], [-3.36, 3.23, 10.66], [-1.02, 4.53, 11.32], [1.16, 6.24, 11.67], [-1.16, 3.43, 13.71], [1.05, 7.33, 14.03], [3.4, 6.02, 14.62], [-1.47, 4.47, 14.88], [-3.09, 4.36, 15.25], [-0.81, 4.01, 16.34], [-3.76, 3.89, 16.71], [-3.46, 2.34, 16.97], [-1.23, 1.03, 17.56], [-3.44, 4.94, 17.88], [-1.09, 2.42, 20.07], [-3.36, 3.97, 20.18], [-1.15, 5.48, 20.39], [-0.92, 1.4, 21.28], [0.44, 7.34, 21.52], [-1.9, 1.7, 22.6], [1.09, 6.87, 22.98], [0.56, 7.81, 24.16], [-0.68, 3.62, 24.02], [0.99, 5.27, 23.0], [2.9, 6.4, 42.82], [-4.04, 10.7, 42.79], [-0.25, 3.5, 42.65], [3.2, 4.36, 42.44], [0.33, 1.62, 42.31], [-6.89, 8.1, 42.52], [-0.15, 6.07, 41.21], [1.69, 6.99, 41.19], [-1.06, 4.25, 41.0], [2.31, 4.96, 40.81], [-7.62, 6.31, 40.72], [-0.79, 2.03, 40.61], [0.18, 3.97, 39.23], [-6.63, 8.22, 39.17], [1.51, 6.65, 39.06], [0.56, 1.81, 38.94], [2.29, 4.71, 38.74], [4.08, 5.66, 38.53], [-7.26, 6.25, 37.72], [-0.94, 4.46, 37.44], [-3.74, 10.14, 37.24], [-0.09, 2.54, 37.15], [-5.73, 9.32, 37.02], [1.17, 5.18, 36.99], [-2.4, 1.49, 35.57], [-0.07, 0.14, 35.53], [-1.14, 4.13, 35.41], [2.51, 4.89, 35.31], [-0.29, 2.21, 35.11], [1.46, 3.21, 34.83], [-5.28, 9.34, 34.06], [-3.53, 10.34, 33.78], [-6.33, 7.65, 33.57], [1.9, 5.63, 33.48], [0.83, 1.26, 33.35], [-1.42, 2.69, 33.32], [-0.41, 4.58, 31.9], [1.91, 3.23, 31.87], [-3.73, 10.01, 31.74], [-0.08, 2.41, 31.65], [1.69, 5.3, 31.44], [-1.12, 0.72, 31.16], [-7.9, 6.89, 30.35], [-6.11, 7.84, 30.12], [-4.36, 10.73, 29.93], [-0.77, 3.12, 29.83], [2.81, 4.33, 29.72], [0.57, 5.79, 29.66], [-3.01, 2.09, 28.22], [-0.76, 0.63, 28.16], [-6.12, 7.57, 28.08], [1.84, 5.46, 27.95], [-0.94, 2.82, 27.77], [0.95, 3.65, 27.71], [3.13, 4.39, 26.26], [-8.74, 5.4, 26.49], [-7.01, 8.15, 26.39], [0.97, 6.04, 26.27], [0.15, 1.92, 26.16], [-2.12, 3.38, 26.08], [-1.67, 9.19, 42.82], [0.53, 7.91, 42.79], [-4.82, 6.29, 42.65], [-1.37, 7.15, 42.44], [-4.24, 4.4, 42.31], [-2.32, 5.31, 42.52], [-4.72, 8.86, 41.21], [-2.88, 9.77, 41.19], [-5.63, 7.03, 41.0], [-2.25, 7.75, 40.81], [-3.05, 3.52, 40.72], [-5.36, 4.82, 40.61], [-4.39, 6.76, 39.23], [-2.06, 5.43, 39.17], [-3.06, 9.43, 39.06], [-4.01, 4.6, 38.94], [-2.28, 7.5, 38.74], [-0.49, 8.45, 38.53], [-2.69, 3.46, 37.72], [-5.51, 7.25, 37.44], [0.83, 7.35, 37.24], [-4.66, 5.33, 37.15], [-1.16, 6.53, 37.02], [-3.4, 7.96, 36.99], [-6.97, 4.28, 35.57], [-4.64, 2.93, 35.53], [-5.71, 6.92, 35.41], [-2.06, 7.68, 35.31], [-4.86, 4.99, 35.11], [-3.11, 5.99, 34.83], [-0.71, 6.55, 34.06], [1.04, 7.55, 33.78], [-1.76, 4.87, 33.57], [-2.67, 8.42, 33.48], [-3.74, 4.04, 33.35], [-5.99, 5.48, 33.32], [-4.98, 7.37, 31.9], [-2.66, 6.02, 31.87], [0.84, 7.22, 31.74], [-4.65, 5.2, 31.65], [-2.87, 8.09, 31.44], [-5.69, 3.51, 31.16], [-3.32, 4.09, 30.34], [-1.55, 5.07, 30.11], [0.2, 7.95, 29.9], [-5.31, 5.9, 29.84], [-1.77, 7.12, 29.7], [-4.0, 8.57, 29.67], [-7.59, 4.94, 28.3], [-5.3, 3.43, 28.2], [-1.6, 4.82, 28.04], [-2.71, 8.32, 27.93], [-5.5, 5.53, 27.75], [-3.71, 6.53, 27.57], [-1.49, 7.3, 26.37], [0.5, 7.97, 26.41], [-2.56, 5.46, 26.31], [-3.39, 9.13, 26.24], [-4.43, 4.56, 26.1], [-6.7, 6.09, 26.12]], "relaxed_positions_A": [[-1.1, 7.85, 7.58], [-3.31, 9.37, 7.87], [-5.67, 5.15, 8.37], [-0.8, 6.7, 8.64], [-3.73, 6.75, 9.02], [-1.44, 7.09, 10.15], [-3.07, 7.23, 10.47], [-3.36, 8.8, 10.66], [-5.59, 4.53, 11.32], [-3.41, 6.24, 11.67], [-1.16, 9.01, 13.71], [-3.52, 7.33, 14.03], [-1.17, 6.02, 14.62], [-6.04, 4.47, 14.88], [-3.09, 9.93, 15.25], [-5.38, 4.01, 16.34], [-3.76, 9.47, 16.71], [-3.46, 7.92, 16.97], [-1.23, 6.61, 17.56], [-8.01, 4.94, 17.88], [-1.24, 8.08, 19.69], [-3.29, 9.56, 20.26], [-5.75, 5.56, 19.99], [-1.05, 7.0, 20.87], [-4.09, 5.87, 21.98], [-2.04, 7.42, 22.11], [-3.17, 6.68, 23.1], [-3.94, 7.9, 23.72], [-1.72, 9.41, 24.31], [-2.45, 5.64, 24.11], [-5.67, 7.85, 7.58], [1.26, 3.79, 7.87], [3.47, 5.15, 8.37], [-5.37, 6.7, 8.64], [0.84, 1.17, 9.02], [-6.01, 7.09, 10.15], [-7.64, 7.23, 10.47], [1.21, 3.23, 10.66], [3.54, 4.53, 11.32], [-7.98, 6.24, 11.67], [-5.73, 9.01, 13.71], [1.05, 1.76, 14.03], [-5.74, 6.02, 14.62], [3.1, 4.47, 14.88], [1.48, 4.36, 15.25], [-5.38, 9.58, 16.34], [0.81, 3.89, 16.71], [1.11, 2.34, 16.97], [-5.8, 6.61, 17.56], [1.13, 4.94, 17.88], [-5.55, 8.03, 21.02], [1.09, 4.11, 20.36], [3.56, 5.44, 20.8], [-5.49, 6.46, 21.29], [0.51, 1.79, 22.02], [-6.57, 5.94, 22.47], [-7.74, 6.74, 23.29], [1.85, 2.43, 24.15], [-5.71, 9.7, 23.26], [-8.5, 5.63, 24.16], [-1.1, 2.27, 7.58], [-3.31, 3.79, 7.87], [-1.1, 5.15, 8.37], [-0.8, 1.13, 8.64], [0.84, 6.75, 9.02], [-1.44, 1.52, 10.15], [1.5, 7.23, 10.47], [-3.36, 3.23, 10.66], [-1.02, 4.53, 11.32], [1.16, 6.24, 11.67], [-1.16, 3.43, 13.71], [1.05, 7.33, 14.03], [3.4, 6.02, 14.62], [-1.47, 4.47, 14.88], [-3.09, 4.36, 15.25], [-0.81, 4.01, 16.34], [-3.76, 3.89, 16.71], [-3.46, 2.34, 16.97], [-1.23, 1.03, 17.56], [-3.44, 4.94, 17.88], [-1.1, 2.43, 20.05], [-3.36, 3.97, 20.18], [-1.17, 5.49, 20.37], [-0.93, 1.39, 21.25], [0.45, 7.31, 21.48], [-1.9, 1.69, 22.58], [1.09, 6.86, 22.95], [0.57, 7.81, 24.14], [-0.7, 3.6, 24.02], [0.98, 5.27, 22.99], [2.91, 6.41, 42.81], [-4.03, 10.71, 42.77], [-0.25, 3.51, 42.63], [3.2, 4.37, 42.43], [0.34, 1.62, 42.3], [-6.89, 8.11, 42.51], [-0.15, 6.08, 41.2], [1.7, 6.99, 41.18], [-1.06, 4.25, 40.99], [2.32, 4.97, 40.8], [-7.62, 6.32, 40.7], [-0.79, 2.04, 40.6], [0.19, 3.98, 39.22], [-6.62, 8.23, 39.16], [1.52, 6.65, 39.05], [0.57, 1.82, 38.93], [2.3, 4.72, 38.73], [4.08, 5.67, 38.52], [-7.25, 6.26, 37.71], [-0.93, 4.47, 37.43], [-3.73, 10.15, 37.23], [-0.08, 2.55, 37.14], [-5.72, 9.33, 37.01], [1.18, 5.18, 36.97], [-2.39, 1.5, 35.55], [-0.07, 0.15, 35.52], [-1.14, 4.14, 35.39], [2.52, 4.9, 35.3], [-0.28, 2.21, 35.1], [1.47, 3.21, 34.82], [-5.27, 9.35, 34.04], [-3.52, 10.35, 33.76], [-6.32, 7.66, 33.56], [1.9, 5.64, 33.47], [0.83, 1.26, 33.34], [-1.41, 2.7, 33.31], [-0.41, 4.59, 31.89], [1.92, 3.24, 31.85], [-3.72, 10.02, 31.73], [-0.07, 2.42, 31.63], [1.7, 5.31, 31.43], [-1.12, 0.73, 31.15], [-7.89, 6.9, 30.32], [-6.1, 7.84, 30.11], [-4.36, 10.74, 29.92], [-0.77, 3.12, 29.82], [2.81, 4.34, 29.7], [0.57, 5.79, 29.64], [-2.99, 2.09, 28.2], [-0.75, 0.63, 28.13], [-6.1, 7.58, 28.06], [1.84, 5.47, 27.96], [-0.93, 2.82, 27.76], [0.96, 3.65, 27.69], [3.14, 4.39, 26.21], [-8.73, 5.4, 26.48], [-7.0, 8.16, 26.37], [0.96, 6.04, 26.27], [0.15, 1.92, 26.14], [-2.11, 3.38, 26.06], [-1.66, 9.2, 42.81], [0.54, 7.92, 42.77], [-4.82, 6.3, 42.63], [-1.36, 7.16, 42.43], [-4.23, 4.41, 42.3], [-2.32, 5.32, 42.51], [-4.72, 8.87, 41.2], [-2.87, 9.78, 41.18], [-5.63, 7.04, 40.99], [-2.25, 7.76, 40.8], [-3.05, 3.53, 40.7], [-5.36, 4.83, 40.6], [-4.38, 6.77, 39.22], [-2.05, 5.44, 39.16], [-3.05, 9.44, 39.05], [-4.0, 4.61, 38.93], [-2.27, 7.5, 38.73], [-0.49, 8.46, 38.52], [-2.68, 3.47, 37.71], [-5.5, 7.26, 37.43], [0.84, 7.36, 37.23], [-4.65, 5.33, 37.14], [-1.15, 6.54, 37.01], [-3.39, 7.97, 36.97], [-6.96, 4.29, 35.55], [-4.63, 2.93, 35.52], [-5.71, 6.93, 35.39], [-2.05, 7.69, 35.3], [-4.85, 5.0, 35.1], [-3.1, 6.0, 34.82], [-0.7, 6.56, 34.04], [1.05, 7.56, 33.76], [-1.75, 4.87, 33.56], [-2.67, 8.43, 33.47], [-3.74, 4.05, 33.34], [-5.98, 5.49, 33.31], [-4.98, 7.38, 31.89], [-2.65, 6.03, 31.85], [0.85, 7.23, 31.73], [-4.64, 5.2, 31.63], [-2.87, 8.09, 31.43], [-5.69, 3.52, 31.15], [-3.31, 4.1, 30.32], [-1.55, 5.07, 30.1], [0.2, 7.96, 29.9], [-5.31, 5.9, 29.82], [-1.77, 7.13, 29.69], [-4.0, 8.58, 29.65], [-7.58, 4.94, 28.28], [-5.29, 3.44, 28.19], [-1.59, 4.83, 28.03], [-2.7, 8.33, 27.93], [-5.49, 5.55, 27.74], [-3.69, 6.54, 27.57], [-1.48, 7.31, 26.36], [0.51, 7.97, 26.4], [-2.54, 5.47, 26.3], [-3.38, 9.14, 26.22], [-4.42, 4.57, 26.09], [-6.68, 6.1, 26.09]], "largest_force_eV_per_A": 0.013}, "notes_on_the_results": {"warnings": ["The joined cell has rearranged, moving an atom of O in BaSiO₃ by 1.5 Å, and another search could end elsewhere."]}, "run_times": ["structure search with the learned potential PET-MAD and D3 (210 atoms): 769 s on 16 vCPUs (AMD EPYC).", "r²SCAN+rVV10 potentials and edges of a bulk crystal in our DFT code, 2 runs (12 to 20 atoms): 6 to 14 s each on 16 vCPUs (AMD EPYC).", "HSE06 band edges of a bulk crystal in our DFT code, 2 runs (12 to 20 atoms): 7 to 12 s each on 16 vCPUs (AMD EPYC).", "r²SCAN+rVV10 relaxation of a slab in our DFT code, 3 runs (90 to 210 atoms): 44 to 1,238 s each on 16 vCPUs (AMD EPYC, Intel Xeon).", "r²SCAN+rVV10 single point of a slab in our DFT code, 3 runs (90 to 210 atoms): 33 to 194 s each on 16 vCPUs (AMD EPYC)."]}